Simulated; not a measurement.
{"material": "amorphous Si₇₆La₁₈Y₆ oxide", "family": "silicate, aluminate and oxynitride glasses", "design": {"Al": 0, "Mg": 0, "Sr": 0, "La": 18, "Y": 6, "Sc": 0, "Ta": 0, "Ti": 0, "nitrogen": 0}, "nominal_atomic_percent": {"Si": 26.39, "La": 6.25, "Y": 2.08, "O": 65.28}, "method": "One small cell of this glass, which a learned potential quenched from the melt. r²SCAN in the DFT code relaxed the atoms without spin, in a cell whose volume the potential had set, and HSE06 was run on the result. A gap lies between a cell's highest filled and lowest empty levels at Γ, so tail and defect states count. The formation energy is from the elements' crystals and O₂ and N₂ molecules, with no correction. The quench is many orders of magnitude faster than any real melt's, and the glass has no hydrogen or pores, so a deposited film may be denser or lighter. This composition may crystallise or unmix when it is really melted.", "check_against_measurements": "None of these values has been checked against measurements.", "atoms_in_the_cell": {"La": 4, "O": 51, "Si": 21, "Y": 2}, "shows_crystalline_order": false, "formation_energy_ev_per_atom": -3.107, "r2scan_gap_ev": 4.271, "hse06_gap_ev": 5.546, "relaxation": {"converged": true, "steps": 7, "energy_change_ev": -0.123, "largest_force_left_ev_per_angstrom": 0.052}, "structure_from_the_learned_potential": {"cubic_cell_side_angstrom": 10.506, "positions_angstrom": {"La": [[10.153, 1.615, 6.903], [6.158, 7.514, 1.194], [5.806, 7.15, 5.304], [7.196, 0.942, 9.503]], "O": [[0.687, 6.605, 1.616], [0.989, 8.961, 8.753], [5.43, 5.261, 7.021], [6.219, 5.524, 0.356], [9.97, 8.458, 2.837], [6.782, 6.183, 3.367], [5.454, 8.336, 7.239], [9.195, 10.357, 8.887], [3.138, 3.597, 6.219], [7.803, 6.357, 6.428], [5.177, 1.214, 6.618], [5.379, 0.263, 2.819], [0.253, 4.359, 0.343], [8.883, 8.461, 5.36], [7.63, 9.445, 3.217], [2.816, 2.007, 1.454], [7.693, 1.728, 7.272], [6.552, 3.322, 5.591], [0.087, 2.662, 8.771], [10.409, 6.379, 6.051], [9.596, 3.823, 6.058], [3.223, 9.869, 1.804], [1.218, 4.635, 4.57], [0.93, 0.466, 2.277], [4.109, 4.609, 9.63], [4.405, 7.289, 9.52], [7.107, 0.874, 4.795], [9.354, 5.421, 3.881], [1.896, 0.33, 10.255], [9.902, 2.425, 2.942], [9.283, 7.88, 7.978], [8.979, 2.495, 0.341], [1.843, 0.632, 7.522], [9.679, 8.342, 0.113], [3.439, 3.341, 3.62], [6.26, 3.077, 9.557], [2.505, 4.669, 1.668], [3.669, 5.622, 5.108], [4.856, 8.205, 3.094], [1.229, 1.692, 4.785], [2.069, 6.18, 10.063], [8.553, 6.598, 1.656], [6.016, 9.293, 9.764], [4.907, 3.51, 1.362], [3.462, 10.027, 4.513], [8.755, 4.509, 9.041], [2.988, 5.877, 7.676], [3.596, 9.616, 8.647], [7.94, 4.017, 2.232], [9.782, 0.136, 4.298], [7.608, 1.356, 2.141]], "Si": [[8.128, 5.496, 2.853], [9.123, 7.275, 6.494], [3.439, 3.379, 1.973], [0.3, 1.21, 3.565], [9.786, 3.57, 9.801], [8.646, 2.615, 1.941], [10.243, 4.999, 5.175], [9.897, 7.532, 1.506], [4.918, 8.67, 8.703], [9.101, 9.213, 3.946], [4.168, 9.673, 3.129], [2.219, 0.53, 1.3], [3.913, 5.025, 6.685], [6.898, 0.428, 3.278], [2.088, 10.153, 8.797], [2.757, 4.284, 4.718], [3.422, 6.008, 9.238], [6.55, 1.797, 6.046], [1.369, 5.409, 0.784], [5.477, 4.166, 10.456], [9.899, 8.911, 9.077]], "Y": [[7.481, 4.336, 7.308], [3.177, 1.139, 5.865]]}}, "structure_relaxed_by_dft": {"cubic_cell_side_angstrom": 10.506, "positions_angstrom": {"La": [[10.146, 1.613, 6.914], [6.153, 7.514, 1.181], [5.76, 7.174, 5.298], [7.176, 0.949, 9.431]], "O": [[0.696, 6.6, 1.619], [0.995, 8.94, 8.797], [5.396, 5.314, 7.037], [6.232, 5.536, 0.322], [9.98, 8.455, 2.806], [6.77, 6.187, 3.342], [5.388, 8.372, 7.216], [9.2, 10.341, 8.88], [3.159, 3.579, 6.211], [7.783, 6.398, 6.394], [5.212, 1.177, 6.653], [5.419, 0.256, 2.802], [0.254, 4.351, 0.324], [8.933, 8.459, 5.348], [7.653, 9.451, 3.243], [2.834, 2.023, 1.458], [7.712, 1.769, 7.275], [6.501, 3.336, 5.622], [0.105, 2.612, 8.787], [10.403, 6.358, 6.07], [9.538, 3.827, 6.065], [3.278, 9.879, 1.75], [1.182, 4.596, 4.585], [0.981, 0.45, 2.306], [4.107, 4.62, 9.649], [4.394, 7.287, 9.506], [7.115, 0.902, 4.806], [9.332, 5.434, 3.9], [1.864, 0.36, 10.263], [9.929, 2.412, 2.946], [9.299, 7.881, 7.964], [8.995, 2.472, 0.345], [1.819, 0.593, 7.532], [9.663, 8.323, 0.107], [3.43, 3.364, 3.618], [6.228, 3.066, 9.58], [2.5, 4.681, 1.654], [3.613, 5.636, 5.124], [4.862, 8.21, 3.084], [1.244, 1.687, 4.811], [2.051, 6.195, 10.052], [8.566, 6.564, 1.643], [6.016, 9.291, 9.745], [4.915, 3.548, 1.386], [3.48, 10.072, 4.464], [8.742, 4.46, 9.042], [2.942, 5.854, 7.684], [3.593, 9.637, 8.683], [7.956, 4.005, 2.229], [9.813, 0.128, 4.284], [7.636, 1.357, 2.157]], "Si": [[8.118, 5.486, 2.85], [9.128, 7.272, 6.485], [3.437, 3.402, 1.978], [0.335, 1.21, 3.577], [9.79, 3.543, 9.789], [8.674, 2.602, 1.937], [10.213, 4.988, 5.189], [9.892, 7.509, 1.494], [4.908, 8.67, 8.705], [9.13, 9.207, 3.936], [4.193, 9.684, 3.097], [2.245, 0.536, 1.3], [3.894, 5.029, 6.681], [6.927, 0.432, 3.292], [2.075, 10.15, 8.824], [2.727, 4.282, 4.732], [3.411, 6.011, 9.229], [6.556, 1.82, 6.059], [1.364, 5.408, 0.765], [5.471, 4.172, 10.468], [9.899, 8.904, 9.075]], "Y": [[7.468, 4.373, 7.304], [3.215, 1.09, 5.916]]}}, "run_times": ["a learned potential's quench at 7 K/ps in LAMMPS, 4 melts to a run, 4 runs (398 to 400 atoms): 4,195 to 4,269 s each on 4 vCPUs (AMD EPYC).", "a learned potential's quench of 6 small cells in LAMMPS (78 atoms): 276 s on 4 vCPUs (AMD EPYC).", "r²SCAN relaxation, 6 runs (78 to 83 atoms): 32 to 57 s each on 16 vCPUs (AMD EPYC, Intel Xeon).", "r²SCAN single point, 6 runs (78 to 83 atoms): 6 to 10 s each on 16 vCPUs (AMD EPYC, Intel Xeon).", "HSE06 single point, 6 runs (78 to 83 atoms): 13 to 20 s each on 16 vCPUs (AMD EPYC, Intel Xeon)."]}